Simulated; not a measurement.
{"material": "I-4 Zr₃Te(100) on I4/mcm TlInSe₂(211)", "family": "metals on semiconductors and insulators", "design": {"substrate": "TlInSe2", "film": "Zr3Te", "fit": 1}, "method": "One abrupt interface between two stoichiometric slabs in vacuum, at 0 K, with the film strained to the substrate. Indices are on the axes of each space group's standard setting. Each crystal was relaxed beforehand in r²SCAN+rVV10 in VASP. The learned potential PET-MAD ranked its faces and endings, and with D3 chose the arrangement, and but for magnetic metals and some other magnets set the film's thinning and inner displacements and each slab's far face, which DFT holds as they are. r²SCAN+rVV10 in our DFT code (PAW, 480 eV, dipole correction) relaxed up to 6 Å on each side of the interface, and the same atoms of each slab alone, for up to three pairs of endings. The values are those of the pair with the highest work of separation less the cost of its two cuts, which is the potential's less what the bare slabs gain in DFT. Band edges are those of the unstrained bulk crystals in HSE06, plus any spin–orbit shift, lined up by the atoms' potentials in each slab's middle, and followed to the interface along any field there. The spin–orbit shifts of TlInSe₂ are HSE06's own, on that build. They're how far the whole zone's edges move, against the mean potential, when the coupling is turned on.", "check_against_measurements": {"summary": "The barriers were compared with published measurements on 249 pairs, whatever face was measured and with a pair's two barriers related by its measured gap, and were 0.45 eV off for electrons and 0.53 for holes (root mean square), with the largest misses on wide gaps. Their differences between two substrates under one metal beat predicting none, though for electrons only narrowly without the gaps of over 5 eV, but those between two metals on one substrate didn't: they were 0.44 eV off against 0.38, though 70% of those measured at 0.2 eV or more had the right sign. The works were compared with those of 62 pairs, mostly from liquid drops on ceramics or glass and then raised by 28% (the median by which the solid metals' calculated surface energies exceed their liquids' measured surface tensions), and were 0.76 J/m² too high on average, most of all on nitrides, SiC and diamond, and their differences were worse than predicting none (1.04 against 0.54 J/m²). The dipole is unchecked. Where two metals' barriers were calculated to differ by 0.65 eV or more, the measured difference was typically a third of that, so a ranking of metals is the calculation's, and may not hold in real contacts. The 25 electron barriers that were calculated at 0.6 eV or less, with 1.5 eV or more for holes, were 0.5 eV too low on average. About a fifth of the library was added after this comparison: most of its magnets, ordered alloys and semimetals, every crystal of over 24 atoms, and those with Pr, Nd or a noble gas. Eleven electron barriers with those metals, seven of them Cr's, were then 0.77 eV off, or 0.43 without Cr on BN, which was 2.2 eV too low. Three more were stopped unfinished.", "properties": {"electron barrier": {"bar": "missed, with an error in a change of substrate of 0.63 eV, against a bar of 0.40 and 1.31 for predicting no change", "least_change_taken_as_resolved": "0.65 eV"}, "hole barrier": {"bar": "missed, with an error in a change of substrate of 0.80 eV, against a bar of 0.40 and 1.71 for predicting no change", "least_change_taken_as_resolved": "0.8 eV"}}, "failed": {"a barrier's change between two metals on one substrate": "an error of 0.44 eV, against a bar of 0.40 and 0.38 for predicting no change", "work of separation": "an error in a change of 1.04 J/m², against a bar of 0.45 and 0.54 for predicting no change"}}, "known_limit": "Against measurements of liquid metals on crystals with a gap, this method's works of separation did worse than predicting no change. They are those of ideal, clean faces, and can be many times the measured ones, above all on diamond, SiC and nitrides.", "warnings": ["Nothing tests how far the two crystals would react in time, or whether this interface could be grown. Other faces, endings or oxygen contents can give very different values."], "caution": "Some of these results are doubtful; see the notes after them.", "substrate": {"formula": "TlInSe2", "space_group": "I4/mcm", "lattice_lengths_A": [8.07, 8.07, 6.866], "face": "(211)", "cells_in_the_ending": 1, "outer_planes_before_relaxing": "TlInSe, Se₂ at 0.8 Å, TlInSe at 1.5 Å", "on_the_relaxed_bare_face": "each element's outermost atom lies at a depth of 0.0 Å for Tl, 0.2 Å for Se and 0.8 Å for In", "hse06_gap_eV": 0.9, "r2scan_rvv10_gap_without_spin_orbit_coupling_eV": 0.93, "spin_orbit_coupling_included": true, "bare_ionisation_energy_eV": 5.14, "bare_electron_affinity_eV": 4.25}, "film": {"formula": "Zr3Te", "space_group": "I-4", "lattice_lengths_A": [11.365, 11.365, 5.649], "face": "(100)", "cells_in_the_ending": 1, "outer_planes_before_relaxing": "Zr₂, ZrTe at 0.9 Å, ZrTe at 1.5 Å, Zr₂ at 2.2 Å", "on_the_relaxed_bare_face": "each element's outermost atom lies at a depth of 0.0 Å for Zr and 0.2 Å for Te", "note": "The lattice lengths are the unstrained crystal's, and the bare levels the strained film's.", "bare_work_function_eV": 3.25}, "fit": "2 cells of Zr₃Te(100) on 2 of TlInSe₂(211), with [001] along [11-3], in 140.0 Å² and 208 atoms; the film is strained by +5.0% and +3.9% in the plane and −4.0% along its normal", "values": {"electron_barrier_eV": 0.17, "hole_barrier_eV": 0.73, "work_of_separation_J_per_m2": 1.97, "shortest_distance_across_A": 2.51, "interface_dipole_eV": -1.16}, "standard_errors": {"work_of_separation_J_per_m2": 0.01, "electron_barrier_eV": 0.16, "hole_barrier_eV": 0.16, "interface_dipole_eV": 0.15, "shortest_distance_across_A": 0.04}, "definitions": {"electron_barrier_eV": "The substrate's conduction edge less the Fermi level.", "hole_barrier_eV": "The Fermi level less the substrate's valence edge.", "work_of_separation_J_per_m2": "The energy to part the interface into two relaxed slabs, with the film still strained.", "shortest_distance_across_A": "The shortest distance between an atom of the substrate and one of the film.", "interface_dipole_eV": "How far joining raises the film's levels against the substrate's, from where a common vacuum level puts them.", "standard_errors": "Rough allowances for tied endings, a field in a slab, charge in r²SCAN's bands or a semimetal's gap on the k-mesh. They aren't statistical, and leave out the method's own error."}, "search": ["the learned potential PET-MAD, with D3's dispersion, relaxed 48 placings of 3 pairs of endings, and has a work of separation of 2.00 J/m² for this one", "TlInSe₂ ends, before relaxing and in one cell of its face, in TlInSe, Se₂ at 0.8 Å, TlInSe at 1.5 Å", "Zr₃Te ends, before relaxing and in one cell of its face, in Zr₂, ZrTe at 0.9 Å, ZrTe at 1.5 Å, Zr₂ at 2.2 Å"], "other_endings": null, "bonding": "shortest distance across 2.51 Å (Zr–Se, the film's atom first); contacts within 1.17 times their covalent radii and 0.7 Å of both atoms' shortest: Zr–Se 12.1 per nm² at 2.51–3.00 Å, Zr–In 5.7 per nm² at 2.86–3.38 Å, Zr–Tl 2.1 per nm² at 3.06–3.33 Å, Te–In 0.7 per nm² at 3.16 Å", "structure": {"cell_A": [[5.309, 10.509, 0.0], [-8.01, 10.509, 0.0], [0.0, 0.0, 51.2]], "symbols": "Tl In Se Se Se Se Tl In Tl In Se Se Se Se Tl In Tl In Se Se Se Se Tl In Tl In Se Se Se Se Tl In Tl In Se Se Se Se Tl In Tl In Se Se Se Se Tl In Tl In Se Se Se Se Tl In Tl In Se Se Se Se Tl In Tl In Se Se Se Se Tl In Tl In Se Se Se Se Tl In Tl In Se Se Se Se Tl In Tl In Se Se Se Se Tl In Tl In Se Se Se Se Tl In Tl In Se Se Se Se Tl In Zr Zr Te Zr Zr Te Zr Zr Zr Zr Te Zr Zr Te Zr Zr Zr Zr Te Zr Zr Te Zr Zr Zr Zr Te Zr Zr Te Zr Zr Zr Zr Te Zr Zr Te Zr Zr Zr Zr Te Zr Zr Te Zr Zr Zr Zr Te Zr Zr Te Zr Zr Zr Zr Te Zr Zr Te Zr Zr Zr Zr Te Zr Zr Te Zr Zr Zr Zr Te Zr Zr Te Zr Zr Zr Zr Te Zr Zr Te Zr Zr Zr Zr Te Zr Zr Te Zr Zr", "substrate_atoms": 112, "positions_from_the_learned_potential_A": [[-2.94, 20.34, 6.86], [-2.71, 15.43, 7.66], [-5.13, 14.76, 7.1], [1.45, 10.32, 7.53], [-0.19, 7.07, 7.41], [-1.74, 13.07, 8.17], [2.73, 7.49, 8.29], [-4.32, 12.62, 8.33], [1.44, 4.85, 9.99], [0.6, 10.2, 10.01], [4.69, 9.8, 10.22], [-3.37, 15.91, 10.68], [-5.14, 12.49, 10.84], [1.44, 8.09, 11.31], [-1.82, 12.96, 11.54], [-2.49, 18.21, 11.54], [3.07, 10.49, 13.14], [-4.26, 15.74, 13.14], [1.17, 4.86, 13.39], [-6.91, 10.96, 13.87], [-3.38, 18.05, 14.01], [-3.45, 13.65, 14.49], [1.3, 8.02, 14.74], [-6.03, 13.27, 14.74], [-0.47, 5.55, 16.34], [-7.8, 10.8, 16.34], [2.94, 10.42, 16.58], [2.86, 6.02, 17.07], [1.09, 2.6, 17.2], [-0.33, 8.71, 17.69], [-3.59, 13.59, 17.93], [3.75, 8.33, 17.93], [-5.35, 11.12, 19.53], [1.98, 5.86, 19.53], [-0.6, 5.48, 19.77], [-2.03, 11.59, 20.26], [2.86, 8.17, 20.4], [-5.22, 14.28, 20.88], [-0.47, 8.65, 21.13], [0.21, 3.39, 21.13], [-3.73, 16.66, 22.65], [-2.85, 11.39, 22.72], [-5.41, 11.0, 22.93], [0.93, 6.59, 23.52], [-2.04, 13.73, 23.6], [4.57, 9.21, 23.82], [-5.25, 14.02, 24.25], [1.84, 8.83, 24.42], [-7.28, 11.48, 25.39], [0.01, 5.43, 25.86], [-4.48, 16.64, 26.49], [-3.79, 12.24, 26.59], [0.44, 7.84, 27.31], [0.87, 2.86, 28.11], [3.18, 9.09, 26.94], [-3.69, 14.55, 27.97], [-1.59, 9.83, 6.86], [-1.36, 4.92, 7.66], [1.53, 14.76, 7.1], [-5.21, 10.32, 7.53], [-1.54, 17.58, 7.41], [-0.39, 2.56, 8.17], [-3.93, 7.49, 8.29], [2.34, 12.62, 8.33], [0.09, 15.36, 9.99], [-6.06, 10.2, 10.01], [-1.97, 9.8, 10.22], [-2.02, 5.4, 10.68], [1.52, 12.49, 10.84], [-5.22, 8.09, 11.31], [-0.47, 2.45, 11.54], [-1.14, 7.7, 11.54], [-3.59, 10.49, 13.14], [-2.91, 5.23, 13.14], [-0.18, 15.37, 13.39], [-0.26, 10.96, 13.87], [-2.03, 7.54, 14.01], [-2.1, 3.14, 14.49], [-5.35, 8.02, 14.74], [0.63, 13.27, 14.74], [-1.82, 16.06, 16.34], [-1.14, 10.8, 16.34], [-3.72, 10.42, 16.58], [-3.79, 6.02, 17.07], [-0.26, 13.11, 17.2], [-1.68, 19.22, 17.69], [-2.24, 3.08, 17.93], [-2.91, 8.33, 17.93], [1.3, 11.12, 19.53], [0.63, 16.37, 19.53], [-1.95, 15.99, 19.77], [-0.68, 1.08, 20.26], [-3.79, 8.17, 20.4], [1.44, 14.28, 20.88], [-1.82, 19.16, 21.13], [-1.14, 13.9, 21.13], [-2.3, 6.29, 22.65], [3.62, 11.4, 22.66], [1.11, 11.01, 23.08], [-0.35, 17.28, 23.5], [-0.75, 3.19, 23.59], [-1.92, 9.39, 24.09], [1.07, 14.46, 24.24], [-4.54, 9.05, 24.69], [-0.63, 11.66, 26.0], [-1.62, 18.01, 25.71], [-2.66, 6.27, 25.96], [2.74, 12.6, 27.23], [-6.63, 9.74, 28.27], [-1.21, 15.41, 27.52], [-3.24, 8.97, 27.38], [-3.65, 5.0, 27.9], [3.2, 6.49, 44.34], [1.44, 8.93, 43.8], [4.53, 9.07, 44.14], [-4.58, 8.84, 43.63], [-2.06, 17.13, 42.97], [-1.5, 8.51, 43.25], [0.69, 6.19, 42.74], [-0.38, 11.29, 42.25], [-4.16, 15.23, 41.83], [3.1, 8.05, 41.58], [-5.33, 7.5, 41.08], [-0.63, 15.02, 41.08], [-0.11, 8.36, 40.53], [1.86, 10.64, 40.37], [-2.82, 17.33, 39.83], [2.08, 5.67, 39.56], [-3.31, 6.36, 39.21], [-2.73, 14.47, 38.67], [0.47, 14.34, 38.45], [2.34, 8.56, 38.4], [2.16, 11.95, 37.65], [-2.75, 19.14, 37.58], [-0.71, 16.79, 37.37], [-4.31, 16.61, 36.83], [-0.06, 10.06, 36.46], [-3.65, 7.95, 36.19], [1.39, 7.6, 35.63], [3.43, 9.89, 35.59], [-1.43, 18.9, 35.0], [-2.09, 15.89, 34.95], [1.2, 12.09, 34.41], [0.78, 16.18, 34.14], [-4.63, 16.82, 33.72], [1.38, 9.25, 33.12], [4.5, 9.02, 33.0], [-4.35, 8.55, 32.96], [-1.84, 17.15, 32.09], [-1.36, 8.68, 32.27], [0.76, 6.27, 31.94], [-0.27, 11.42, 31.45], [-4.12, 15.19, 30.98], [3.19, 7.71, 30.75], [-5.15, 7.51, 30.13], [-0.47, 15.04, 30.09], [-0.19, 8.23, 29.72], [1.87, 10.26, 29.96], [-2.64, 17.66, 28.54], [1.74, 5.63, 28.51], [0.55, 1.24, 44.34], [-1.21, 3.68, 43.8], [1.88, 3.82, 44.14], [-1.92, 14.1, 43.63], [-4.72, 11.88, 42.97], [1.15, 13.76, 43.25], [3.35, 11.44, 42.74], [-3.03, 6.03, 42.25], [-6.82, 9.98, 41.83], [0.44, 2.8, 41.58], [-2.68, 12.76, 41.08], [-3.29, 9.77, 41.08], [2.54, 13.61, 40.53], [-0.8, 5.39, 40.37], [-5.48, 12.08, 39.83], [4.73, 10.93, 39.56], [-0.66, 11.62, 39.21], [-5.38, 9.22, 38.67], [-2.18, 9.08, 38.45], [-0.31, 3.31, 38.4], [-0.5, 6.7, 37.65], [-5.41, 13.88, 37.58], [-3.37, 11.54, 37.37], [-6.97, 11.35, 36.83], [-2.71, 4.8, 36.46], [-0.99, 13.2, 36.19], [-1.26, 2.34, 35.63], [0.78, 4.63, 35.59], [-4.09, 13.65, 35.0], [-4.74, 10.63, 34.95], [-1.45, 6.84, 34.41], [-1.87, 10.92, 34.14], [-7.29, 11.58, 33.78], [-1.32, 4.03, 33.17], [1.84, 3.78, 33.03], [-1.7, 13.84, 32.91], [-4.49, 11.92, 32.16], [1.24, 13.95, 32.22], [3.4, 11.57, 32.03], [-2.96, 6.21, 31.46], [-6.79, 9.94, 31.02], [0.5, 2.61, 30.81], [-2.47, 12.72, 30.19], [-3.14, 9.77, 30.38], [2.44, 13.4, 29.69], [-0.89, 5.11, 29.84], [-5.14, 11.92, 28.87], [4.55, 11.19, 28.7]], "relaxed_positions_A": [[-2.94, 20.34, 6.86], [-2.71, 15.43, 7.66], [-5.13, 14.76, 7.1], [1.45, 10.32, 7.53], [-0.19, 7.07, 7.41], [-1.74, 13.07, 8.17], [2.73, 7.49, 8.29], [-4.32, 12.62, 8.33], [1.44, 4.85, 9.99], [0.6, 10.2, 10.01], [4.69, 9.8, 10.22], [-3.37, 15.91, 10.68], [-5.14, 12.49, 10.84], [1.44, 8.09, 11.31], [-1.82, 12.96, 11.54], [-2.49, 18.21, 11.54], [3.07, 10.49, 13.14], [-4.26, 15.74, 13.14], [1.17, 4.86, 13.39], [-6.91, 10.96, 13.87], [-3.38, 18.05, 14.01], [-3.45, 13.65, 14.49], [1.3, 8.02, 14.74], [-6.03, 13.27, 14.74], [-0.47, 5.55, 16.34], [-7.8, 10.8, 16.34], [2.94, 10.42, 16.58], [2.86, 6.02, 17.07], [1.09, 2.6, 17.2], [-0.33, 8.71, 17.69], [-3.59, 13.59, 17.93], [3.75, 8.33, 17.93], [-5.35, 11.12, 19.53], [1.98, 5.86, 19.53], [-0.6, 5.48, 19.77], [-2.03, 11.59, 20.26], [2.86, 8.17, 20.4], [-5.22, 14.28, 20.88], [-0.47, 8.65, 21.13], [0.21, 3.39, 21.13], [-3.77, 16.68, 22.65], [-2.84, 11.41, 22.73], [-5.39, 11.0, 22.94], [0.96, 6.63, 23.46], [-2.04, 13.75, 23.6], [4.59, 9.23, 23.81], [-5.29, 14.1, 24.24], [1.89, 8.85, 24.43], [-7.27, 11.51, 25.38], [0.03, 5.4, 25.82], [-4.49, 16.72, 26.48], [-3.88, 12.28, 26.55], [0.34, 7.84, 27.29], [0.89, 2.88, 28.14], [3.08, 9.12, 27.02], [-3.75, 14.56, 27.95], [-1.59, 9.83, 6.86], [-1.36, 4.92, 7.66], [1.53, 14.76, 7.1], [-5.21, 10.32, 7.53], [-1.54, 17.58, 7.41], [-0.39, 2.56, 8.17], [-3.93, 7.49, 8.29], [2.34, 12.62, 8.33], [0.09, 15.36, 9.99], [-6.06, 10.2, 10.01], [-1.97, 9.8, 10.22], [-2.02, 5.4, 10.68], [1.52, 12.49, 10.84], [-5.22, 8.09, 11.31], [-0.47, 2.45, 11.54], [-1.14, 7.7, 11.54], [-3.59, 10.49, 13.14], [-2.91, 5.23, 13.14], [-0.18, 15.37, 13.39], [-0.26, 10.96, 13.87], [-2.03, 7.54, 14.01], [-2.1, 3.14, 14.49], [-5.35, 8.02, 14.74], [0.63, 13.27, 14.74], [-1.82, 16.06, 16.34], [-1.14, 10.8, 16.34], [-3.72, 10.42, 16.58], [-3.79, 6.02, 17.07], [-0.26, 13.11, 17.2], [-1.68, 19.22, 17.69], [-2.24, 3.08, 17.93], [-2.91, 8.33, 17.93], [1.3, 11.12, 19.53], [0.63, 16.37, 19.53], [-1.95, 15.99, 19.77], [-0.68, 1.08, 20.26], [-3.79, 8.17, 20.4], [1.44, 14.28, 20.88], [-1.82, 19.16, 21.13], [-1.14, 13.9, 21.13], [-2.29, 6.29, 22.69], [3.62, 11.41, 22.65], [1.11, 11.02, 23.08], [-0.34, 17.29, 23.49], [-0.76, 3.21, 23.57], [-1.91, 9.39, 24.08], [1.09, 14.39, 24.24], [-4.53, 9.03, 24.66], [-0.68, 11.68, 26.0], [-1.62, 17.95, 25.71], [-2.66, 6.31, 25.98], [2.79, 12.61, 27.18], [-6.69, 9.72, 28.25], [-1.21, 15.37, 27.52], [-3.36, 9.03, 27.41], [-3.6, 4.88, 27.83], [3.23, 6.49, 44.38], [1.47, 8.93, 43.84], [4.56, 9.07, 44.18], [-4.55, 8.84, 43.67], [-2.04, 17.13, 43.01], [-1.48, 8.51, 43.29], [0.72, 6.19, 42.78], [-0.35, 11.29, 42.29], [-4.14, 15.23, 41.87], [3.12, 8.05, 41.62], [-5.31, 7.5, 41.12], [-0.61, 15.02, 41.12], [-0.09, 8.36, 40.57], [1.88, 10.64, 40.42], [-2.8, 17.33, 39.87], [2.1, 5.67, 39.6], [-3.29, 6.36, 39.25], [-2.7, 14.47, 38.71], [0.5, 14.34, 38.5], [2.37, 8.56, 38.45], [2.18, 11.95, 37.69], [-2.73, 19.14, 37.62], [-0.69, 16.79, 37.41], [-4.29, 16.61, 36.87], [-0.03, 10.05, 36.5], [-3.62, 7.95, 36.23], [1.42, 7.6, 35.67], [3.46, 9.89, 35.63], [-1.41, 18.9, 35.04], [-2.06, 15.89, 34.99], [1.23, 12.09, 34.45], [0.81, 16.17, 34.18], [-4.59, 16.74, 33.75], [1.39, 9.26, 33.15], [4.51, 8.97, 33.05], [-4.39, 8.54, 32.98], [-1.82, 17.12, 32.1], [-1.36, 8.64, 32.29], [0.81, 6.25, 32.0], [-0.29, 11.46, 31.47], [-4.14, 15.15, 30.99], [3.21, 7.71, 30.73], [-5.15, 7.5, 30.12], [-0.46, 14.96, 30.07], [-0.17, 8.2, 29.72], [1.86, 10.29, 30.03], [-2.67, 17.71, 28.53], [1.76, 5.73, 28.55], [0.57, 1.24, 44.38], [-1.19, 3.68, 43.84], [1.9, 3.82, 44.18], [-1.9, 14.1, 43.67], [-4.69, 11.88, 43.01], [1.18, 13.76, 43.29], [3.37, 11.44, 42.78], [-3.01, 6.03, 42.29], [-6.79, 9.98, 41.87], [0.47, 2.8, 41.62], [-2.65, 12.76, 41.12], [-3.26, 9.77, 41.12], [2.57, 13.61, 40.57], [-0.77, 5.39, 40.42], [-5.45, 12.08, 39.87], [4.76, 10.93, 39.6], [-0.63, 11.61, 39.25], [-5.36, 9.22, 38.71], [-2.16, 9.08, 38.5], [-0.29, 3.31, 38.45], [-0.47, 6.7, 37.69], [-5.38, 13.88, 37.62], [-3.34, 11.54, 37.41], [-6.94, 11.35, 36.87], [-2.69, 4.8, 36.5], [-0.97, 13.2, 36.23], [-1.24, 2.34, 35.67], [0.8, 4.63, 35.63], [-4.06, 13.64, 35.04], [-4.72, 10.63, 34.99], [-1.43, 6.84, 34.45], [-1.84, 10.92, 34.18], [-7.26, 11.49, 33.79], [-1.31, 4.03, 33.22], [1.86, 3.73, 33.09], [-1.73, 13.84, 32.94], [-4.48, 11.88, 32.17], [1.25, 13.94, 32.26], [3.44, 11.57, 32.09], [-2.99, 6.2, 31.47], [-6.8, 9.92, 31.03], [0.51, 2.61, 30.83], [-2.47, 12.7, 30.16], [-3.1, 9.74, 30.38], [2.44, 13.37, 29.73], [-0.88, 5.13, 29.89], [-5.14, 11.87, 28.86], [4.52, 11.21, 28.73]], "largest_force_eV_per_A": 0.036}, "notes_on_the_results": {"warnings": ["The joined cell has rearranged, moving an atom of In in TlInSe₂ by 2.2 Å, and another search could end elsewhere.", "The crystals have begun to react or mix, and the values include that. These atoms have lost at least half of their shortest bonds to their own crystal, and are bonded to the other: 3 Se of TlInSe₂ (from In to Zr).", "The comparison with measurements had no search of the whole zone, and took every spin–orbit shift from r²SCAN, so it doesn't test how the edges of TlInSe₂ are found here.", "Another pair of endings ties with the first, in this ranking or in the potential's alone, so its values could have come first."], "why_null": "Values of other_endings that aren't known to be sound are left out."}, "run_times": ["structure search with the learned potential PET-MAD and D3 (208 atoms): 569 s on 16 vCPUs (Intel Xeon).", "r²SCAN+rVV10 potentials and edges of a bulk crystal in our DFT code (8 atoms): 6 s on 16 vCPUs (AMD EPYC).", "HSE06 band edges of a bulk crystal in our DFT code (8 atoms): 34 s on 16 vCPUs (Intel Xeon).", "r²SCAN+rVV10 relaxation of a slab in our DFT code, 7 runs (96 to 208 atoms): 129 to 2,585 s each on 16 vCPUs (AMD EPYC, Intel Xeon).", "r²SCAN+rVV10 single point of a slab in our DFT code, 3 runs (208 atoms): 278 to 418 s each on 60 vCPUs (Intel Xeon).", "r²SCAN+rVV10 single point of a slab in our DFT code, 4 runs (96 to 112 atoms): 97 to 231 s each on 16 vCPUs (AMD EPYC, Intel Xeon).", "HSE06 band edges of TlInSe₂, at listed points and over the zone, in our DFT code (8 atoms): 14 s on 16 vCPUs (AMD EPYC).", "HSE06 band edges of TlInSe₂ over the zone, without and with spin–orbit coupling, each started from r²SCAN, in our DFT code (8 atoms): 82 s on 16 vCPUs (Intel Xeon)."]}